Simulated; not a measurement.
{"series": "Selective deposition: each precursor on a layer of BuSH [butanethiol] on amorphous HfO₂ with 6.7 OH per nm²", "what_changes": "the precursor", "about": "These values are gathered from the members' own records, and the series may have further members that aren't given here. A pair of members is compared in the methods that have both. The methods disagree on it if two put it in opposite orders, each by more than any stated margin, and it's otherwise too close to tell if one is within that margin. Signs are counted likewise. A percentage is null where the mean size is within the margin. Agreement between methods doesn't show that they're right.", "quantities": [{"quantity": "the whole precursor's adsorption energy on the full layer, in eV", "methods_and_checks": ["Plane-wave PAW DFT on slabs in the DFT code. Learned potentials proposed the structures, r²SCAN+rVV10 converged them, and any other method is a single point on those. Energies have no zero-point terms. Each member has the fastest of its searched reactions, by transition-state theory at 250 °C and 10 Pa, so the sort can change along the series. A product can fall back until its by-product leaves, or until a further step uses it up, which is assumed to take a second. An H atom that splits off an arriving molecule on a metal is assumed not to return. The layer is one packing in a small periodic cell, on an ideal slab, and a missing molecule repeats in every cell. A real layer has a range of gaps, and boundaries and dirt, and can spread aside to make room. A co-reactant can also change it, as by hydrolysing a silane's remaining ligands. So these numbers don't say whether a real film grows. No barrier in a layer has been checked against a measurement. Forty cases on layers were searched again, from another seed and with twice the effort. In r²SCAN+rVV10, 76 bound states moved by 0.06 eV on average (5% of the binding), and three were lower by 0.2 to 0.9 eV. 126 reactions' tops moved by 0.15 eV (13% of their mean distance from the gas's level): 12 were lower by 0.2 to 1.3 eV, and 14 higher by 0.2 to 1.0. So the fastest rate at 250 °C moved over a hundredfold on 17 of 75 faces. Both searches share their potentials and their rules for sites, and can miss the same path. These are calculated steps on ideal slabs, and no forecast of whether or where a film grows, even where the methods agree. A rule that we built on such steps called 22 of 50 published cases of selective deposition rightly (44%), where always saying “no selectivity” gets 25."], "members": [{"member": "GaCl₃ [gallium trichloride]", "r²SCAN+rVV10": -1.79, "rev-vdW-DF2": -1.54, "optB88-vdW": -1.74, "HSE06-D3(BJ)": -1.89, "ωB97M-V": -1.82}, {"member": "GaMe₃ [trimethylgallium]", "rev-vdW-DF2": -0.83, "optB88-vdW": -1.03, "HSE06-D3(BJ)": -1.04}, {"member": "Hf(MeCp)₂Me(OMe) [methoxo(methyl)bis(methylcyclopentadienyl)hafnium]", "r²SCAN+rVV10": -1.05, "rev-vdW-DF2": -0.92, "optB88-vdW": -1.32, "HSE06-D3(BJ)": -1.09, "ωB97M-V": -1.25}, {"member": "Hf(MeCp)₂Me₂ [dimethylbis(methylcyclopentadienyl)hafnium]", "r²SCAN+rVV10": -0.8, "rev-vdW-DF2": -0.73, "optB88-vdW": -1.09, "HSE06-D3(BJ)": -0.85, "ωB97M-V": -0.96}, {"member": "Hf(NEtMe)₄ [tetrakis(ethylmethylamido)hafnium]", "r²SCAN+rVV10": -0.85, "rev-vdW-DF2": -0.77, "optB88-vdW": -1.19, "HSE06-D3(BJ)": -0.9, "ωB97M-V": -0.98}, {"member": "Hf(OtBu)₄ [tetrakis(tert-butoxo)hafnium]", "r²SCAN+rVV10": -1.06, "rev-vdW-DF2": -0.95, "optB88-vdW": -1.52, "HSE06-D3(BJ)": -1.11, "ωB97M-V": -1.26}, {"member": "HfCl₄ [hafnium tetrachloride]", "r²SCAN+rVV10": -1.5, "rev-vdW-DF2": -1.23, "optB88-vdW": -1.5, "HSE06-D3(BJ)": -1.68, "ωB97M-V": -1.71}, {"member": "HfCp(NMe₂)₃ [(cyclopentadienyl)tris(dimethylamido)hafnium]", "r²SCAN+rVV10": -0.84, "rev-vdW-DF2": -0.72, "optB88-vdW": -1.08, "HSE06-D3(BJ)": -0.88, "ωB97M-V": -1.01}, {"member": "HfCp(OMe)₃ [(cyclopentadienyl)trimethoxohafnium]", "r²SCAN+rVV10": -0.75, "rev-vdW-DF2": -0.64, "optB88-vdW": -0.96, "HSE06-D3(BJ)": -0.77, "ωB97M-V": -0.84}, {"member": "HfCpCl₃ [trichloro(cyclopentadienyl)hafnium]", "r²SCAN+rVV10": -1.32, "rev-vdW-DF2": -1.14, "optB88-vdW": -1.45, "HSE06-D3(BJ)": -1.5, "ωB97M-V": -1.57}, {"member": "HfCp₂Cl₂ [dichlorobis(cyclopentadienyl)hafnium]", "r²SCAN+rVV10": -0.83, "rev-vdW-DF2": -0.74, "optB88-vdW": -1.03}, {"member": "HfCp₂Me₂ [bis(cyclopentadienyl)dimethylhafnium]", "r²SCAN+rVV10": -0.72, "rev-vdW-DF2": -0.61, "optB88-vdW": -0.93, "HSE06-D3(BJ)": -0.75, "ωB97M-V": -0.87}, {"member": "HfI₄ [hafnium tetraiodide]", "r²SCAN+rVV10": -1.23, "rev-vdW-DF2": -0.96, "optB88-vdW": -1.25, "HSE06-D3(BJ)": -1.68, "ωB97M-V": -1.56}, {"member": "InCp [(cyclopentadienyl)indium]", "r²SCAN+rVV10": -0.51, "rev-vdW-DF2": -0.4, "optB88-vdW": -0.61, "HSE06-D3(BJ)": -0.54, "ωB97M-V": -0.61}, {"member": "InMe₃ [trimethylindium]", "r²SCAN+rVV10": -0.96, "rev-vdW-DF2": -0.78, "optB88-vdW": -0.98, "HSE06-D3(BJ)": -0.96, "ωB97M-V": -0.94}, {"member": "LaCp₃ [tris(cyclopentadienyl)lanthanum]", "r²SCAN+rVV10": -1.2, "rev-vdW-DF2": -0.95, "optB88-vdW": -1.36, "HSE06-D3(BJ)": -1.2, "ωB97M-V": -1.48}, {"member": "MoCl₅ [molybdenum pentachloride]", "r²SCAN+rVV10": -1.63, "rev-vdW-DF2": -1.4, "optB88-vdW": -1.67, "HSE06-D3(BJ)": -1.73}, {"member": "MoO₂Cl₂ [dichlorodioxomolybdenum]", "r²SCAN+rVV10": -1.25, "rev-vdW-DF2": -1.05, "optB88-vdW": -1.24, "HSE06-D3(BJ)": -1.39}, {"member": "Ru(tmm)(CO)₃ [tricarbonyl(trimethylenemethane)ruthenium]", "r²SCAN+rVV10": -0.7, "rev-vdW-DF2": -0.55, "optB88-vdW": -0.84, "HSE06-D3(BJ)": -0.7, "ωB97M-V": -0.79}, {"member": "Y(MeCp)₃ [tris(methylcyclopentadienyl)yttrium]", "r²SCAN+rVV10": -0.92, "rev-vdW-DF2": -0.83, "optB88-vdW": -1.26, "HSE06-D3(BJ)": -0.92, "ωB97M-V": -1.11}, {"member": "ZnEt₂ [diethylzinc]", "r²SCAN+rVV10": -0.67, "rev-vdW-DF2": -0.44, "optB88-vdW": -0.69, "HSE06-D3(BJ)": -0.68, "ωB97M-V": -0.78}, {"member": "ZrCl₄ [zirconium tetrachloride]", "r²SCAN+rVV10": -1.57, "rev-vdW-DF2": -1.3, "optB88-vdW": -1.57, "HSE06-D3(BJ)": -1.71, "ωB97M-V": -1.75}, {"member": "ZrCp(NMe₂)₃ [(cyclopentadienyl)tris(dimethylamido)zirconium]", "r²SCAN+rVV10": -0.81, "rev-vdW-DF2": -0.68, "optB88-vdW": -1.1, "HSE06-D3(BJ)": -0.83, "ωB97M-V": -1.0}]}, {"quantity": "the energy of the fastest reaction's top on the full layer, from the reactants, in eV"}, {"quantity": "the whole precursor's adsorption energy on the layer with one molecule missing, in eV", "methods_and_checks": ["Plane-wave PAW DFT on slabs in the DFT code. Learned potentials proposed the structures, r²SCAN+rVV10 converged them, and any other method is a single point on those. Energies have no zero-point terms. Each member has the fastest of its searched reactions, by transition-state theory at 250 °C and 10 Pa, so the sort can change along the series. A product can fall back until its by-product leaves, or until a further step uses it up, which is assumed to take a second. An H atom that splits off an arriving molecule on a metal is assumed not to return. The layer is one packing in a small periodic cell, on an ideal slab, and a missing molecule repeats in every cell. A real layer has a range of gaps, and boundaries and dirt, and can spread aside to make room. A co-reactant can also change it, as by hydrolysing a silane's remaining ligands. So these numbers don't say whether a real film grows. No barrier in a layer has been checked against a measurement. Forty cases on layers were searched again, from another seed and with twice the effort. In r²SCAN+rVV10, 76 bound states moved by 0.06 eV on average (5% of the binding), and three were lower by 0.2 to 0.9 eV. 126 reactions' tops moved by 0.15 eV (13% of their mean distance from the gas's level): 12 were lower by 0.2 to 1.3 eV, and 14 higher by 0.2 to 1.0. So the fastest rate at 250 °C moved over a hundredfold on 17 of 75 faces. Both searches share their potentials and their rules for sites, and can miss the same path. These are calculated steps on ideal slabs, and no forecast of whether or where a film grows, even where the methods agree. A rule that we built on such steps called 22 of 50 published cases of selective deposition rightly (44%), where always saying “no selectivity” gets 25."], "members": [{"member": "GaCl₃ [gallium trichloride]", "r²SCAN+rVV10": -1.96, "rev-vdW-DF2": -1.72, "optB88-vdW": -1.86, "HSE06-D3(BJ)": -2.06, "ωB97M-V": -2.0}, {"member": "GaMe₃ [trimethylgallium]", "r²SCAN+rVV10": -0.99, "rev-vdW-DF2": -0.82, "optB88-vdW": -1.02, "HSE06-D3(BJ)": -1.06, "ωB97M-V": -1.04}, {"member": "Hf(MeCp)₂Me(OMe) [methoxo(methyl)bis(methylcyclopentadienyl)hafnium]", "rev-vdW-DF2": -0.83, "optB88-vdW": -1.2, "HSE06-D3(BJ)": -1.01, "ωB97M-V": -1.08}, {"member": "Hf(MeCp)₂Me₂ [dimethylbis(methylcyclopentadienyl)hafnium]", "r²SCAN+rVV10": -0.87, "rev-vdW-DF2": -0.83, "optB88-vdW": -1.17, "HSE06-D3(BJ)": -0.99, "ωB97M-V": -1.02}, {"member": "Hf(NEtMe)₄ [tetrakis(ethylmethylamido)hafnium]", "r²SCAN+rVV10": -1.14, "rev-vdW-DF2": -1.02, "optB88-vdW": -1.5, "HSE06-D3(BJ)": -1.24, "ωB97M-V": -1.32}, {"member": "Hf(OtBu)₄ [tetrakis(tert-butoxo)hafnium]", "r²SCAN+rVV10": -1.02, "rev-vdW-DF2": -0.85, "optB88-vdW": -1.43, "HSE06-D3(BJ)": -1.08, "ωB97M-V": -1.24}, {"member": "HfCl₄ [hafnium tetrachloride]", "r²SCAN+rVV10": -1.71, "rev-vdW-DF2": -1.5, "optB88-vdW": -1.71, "HSE06-D3(BJ)": -1.92, "ωB97M-V": -1.79}, {"member": "HfCp(NMe₂)₃ [(cyclopentadienyl)tris(dimethylamido)hafnium]", "r²SCAN+rVV10": -0.78, "rev-vdW-DF2": -0.75, "optB88-vdW": -1.08, "HSE06-D3(BJ)": -0.9, "ωB97M-V": -0.9}, {"member": "HfCp(OMe)₃ [(cyclopentadienyl)trimethoxohafnium]", "r²SCAN+rVV10": -1.56, "rev-vdW-DF2": -1.25, "optB88-vdW": -1.63, "HSE06-D3(BJ)": -1.54, "ωB97M-V": -1.74}, {"member": "HfCpCl₃ [trichloro(cyclopentadienyl)hafnium]", "r²SCAN+rVV10": -1.49, "rev-vdW-DF2": -1.29, "optB88-vdW": -1.55, "HSE06-D3(BJ)": -1.67, "ωB97M-V": -1.65}, {"member": "HfCp₂Cl₂ [dichlorobis(cyclopentadienyl)hafnium]", "r²SCAN+rVV10": -0.83, "rev-vdW-DF2": -0.77, "optB88-vdW": -1.07, "HSE06-D3(BJ)": -0.93, "ωB97M-V": -0.95}, {"member": "HfCp₂Me₂ [bis(cyclopentadienyl)dimethylhafnium]", "r²SCAN+rVV10": -0.81, "rev-vdW-DF2": -0.74, "optB88-vdW": -1.04, "ωB97M-V": -0.94}, {"member": "HfI₄ [hafnium tetraiodide]", "r²SCAN+rVV10": -1.59, "rev-vdW-DF2": -1.32, "optB88-vdW": -1.59, "HSE06-D3(BJ)": -2.02, "ωB97M-V": -1.88}, {"member": "InCp [(cyclopentadienyl)indium]", "r²SCAN+rVV10": -0.52, "rev-vdW-DF2": -0.48, "optB88-vdW": -0.67, "HSE06-D3(BJ)": -0.62, "ωB97M-V": -0.61}, {"member": "InMe₃ [trimethylindium]", "r²SCAN+rVV10": -1.05, "rev-vdW-DF2": -0.86, "optB88-vdW": -1.07, "HSE06-D3(BJ)": -1.11, "ωB97M-V": -1.12}, {"member": "LaCp₃ [tris(cyclopentadienyl)lanthanum]", "r²SCAN+rVV10": -1.46, "rev-vdW-DF2": -1.3, "optB88-vdW": -1.68, "HSE06-D3(BJ)": -1.56, "ωB97M-V": -1.65}, {"member": "MoCl₅ [molybdenum pentachloride]", "r²SCAN+rVV10": -1.68, "rev-vdW-DF2": -1.5, "optB88-vdW": -1.74, "HSE06-D3(BJ)": -1.84}, {"member": "MoO₂Cl₂ [dichlorodioxomolybdenum]", "r²SCAN+rVV10": -1.19, "rev-vdW-DF2": -0.99, "optB88-vdW": -1.2, "HSE06-D3(BJ)": -1.35, "ωB97M-V": -1.25}, {"member": "Ru(tmm)(CO)₃ [tricarbonyl(trimethylenemethane)ruthenium]", "r²SCAN+rVV10": -0.68, "rev-vdW-DF2": -0.59, "optB88-vdW": -0.85, "HSE06-D3(BJ)": -0.73, "ωB97M-V": -0.76}, {"member": "Y(MeCp)₃ [tris(methylcyclopentadienyl)yttrium]", "r²SCAN+rVV10": -1.41, "rev-vdW-DF2": -1.2, "optB88-vdW": -1.65, "HSE06-D3(BJ)": -1.43, "ωB97M-V": -1.63}, {"member": "ZnEt₂ [diethylzinc]", "r²SCAN+rVV10": -0.77, "rev-vdW-DF2": -0.55, "optB88-vdW": -0.79, "HSE06-D3(BJ)": -0.78, "ωB97M-V": -0.81}, {"member": "ZrCl₄ [zirconium tetrachloride]", "r²SCAN+rVV10": -1.7, "rev-vdW-DF2": -1.5, "optB88-vdW": -1.72, "HSE06-D3(BJ)": -1.92, "ωB97M-V": -1.82}, {"member": "ZrCp(NMe₂)₃ [(cyclopentadienyl)tris(dimethylamido)zirconium]", "r²SCAN+rVV10": -1.01, "optB88-vdW": -1.28, "HSE06-D3(BJ)": -1.07, "ωB97M-V": -1.13}]}, {"quantity": "the energy of the fastest reaction's top on the layer with one molecule missing, from the reactants, in eV"}]}